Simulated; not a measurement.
{"formula": "Ga2SbS4", "space_group": "P4/nnc", "property": "orbital make-up of the electronic states", "method": {"name": "r²SCAN, with Löwdin's projections of the states", "program": "our DFT code", "known_error": "In our tests on 61 crystals, our DFT code and VASP agreed within 0.05 eV on a centre and 1 point on a share nine times in ten, but another choice of orbitals often changes a share by 10 to 60% of itself, and typically moves a centre by 0.1 eV, or by 0.3 for an early metal's d and 0.7 for a metal's p."}, "notes": ["Our DFT code projects the states on free atoms' orbitals, made orthogonal by Löwdin's method, and our own script averages over energy, so counts and shares are approximate.", "A shell's centre is the mean energy of the middle 80% of its filled states, over all its element's atoms, and its marks are the means around their 10% and 90% points. Its count includes its share of the bonds, so a formally empty shell has one too.", "Energies are from the valence-band top, and states are counted down to −17 eV. A shell may have gaps between its marks, so its centre is a mean and needn't be a level. Weight in a distant band can pull a mark far out, and the centre too.", "The shares of the highest filled and the lowest empty state are means over any states that are degenerate with them. Those within 0.3 eV can differ, since a flatter band nearby can outweigh that state.", "The rest of the states lies in shells that aren't named, such as most elements' outer s, or in no orbital, as between the atoms.", "These states are calculated without spin–orbit coupling, which would split Sb 5p.", "The remaining notes are on the crystal's structure and ground state.", "The gap in r²SCAN is typically 20 to 30% too narrow, by our tests.", "With spin–orbit coupling a gap in r²SCAN is usually too narrow, so it needn't be nearer the real one than the gap without."], "structure": {"origin_choice": 2, "cell": {"a": 7.486, "c": 12.097}, "sites": [["Ga", "4c", 0.25, 0.75, 0.75], ["Ga", "4d", 0.25, 0.75, 0], ["Sb", "4e", 0.25, 0.25, 0.1241], ["S", "16k", 0.0847, 0.59, 0.6258]], "relaxed_in": "r²SCAN", "starting_structure": "a guess, made by putting other elements into another crystal's structure, and relaxing or resizing it with learned potentials"}, "values": {"filled_shells": {"Ga 4s": {"electrons_per_atom": 0.9, "centre_eV": -7.43, "lower_mark_eV": -13.7, "upper_mark_eV": -4.0}, "Ga 4p": {"electrons_per_atom": 1.6, "centre_eV": null, "lower_mark_eV": null, "upper_mark_eV": -1.9}, "Sb 5s": {"electrons_per_atom": 1.9, "centre_eV": -7.63, "lower_mark_eV": -10.7, "upper_mark_eV": -0.8}, "Sb 5p": {"electrons_per_atom": 2.5, "centre_eV": -2.89, "lower_mark_eV": null, "upper_mark_eV": -0.6}, "S 3p": {"electrons_per_atom": 4.6, "centre_eV": -2.57, "lower_mark_eV": -5.6, "upper_mark_eV": -0.8}}, "shares_within_0.3_eV_of_the_valence_band_top_percent": {"S 3p": 64, "Sb 5p": 18, "Sb 5s": 14, "Ga 4p": 1, "Ga 4s": 1, "the rest": 2}, "shares_within_0.3_eV_of_the_conduction_band_bottom_percent": {"Sb 5p": 61, "S 3p": 13, "Ga 4p": 8, "Ga 4s": 7, "Sb 5s": 3, "the rest": 9}, "shares_of_the_highest_filled_state_percent": {"S 3p": 52, "Sb 5p": 30, "Sb 5s": 14, "Ga 4p": 1, "the rest": 2}, "shares_of_the_lowest_empty_state_percent": {"Sb 5p": 61, "S 3p": 9, "Ga 4s": 9, "Ga 4p": 9, "Sb 5s": 4, "the rest": 8}}, "ground_state": {"method": "r²SCAN", "program": "our DFT code", "energy_above_hull_meV_per_atom": 0, "magnetic_order": "none"}, "notes_on_the_results": {"notes": ["Part of Ga 4p lies far down, among the s bands, which pull its lower mark down to −13.2 eV, and can pull its centre too, which comes out at −6.51 eV, so neither is given as a value.", "Part of Sb 5p lies far down, among the s bands, which pull its lower mark down to −8.6 eV, so that isn't given as a value."]}, "run_times": {"this_property": ["Our DFT code, r²SCAN single point with density of states (28 atoms, 48 k-points, 320-point k-mesh for the density of states): 47 s on 16 vCPUs (AMD EPYC)."]}}